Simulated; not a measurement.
{"formula": "Ba3Pd8Pt", "space_group": "R-3m", "property": "plasma frequency and Fermi velocity", "method": {"name": "r²SCAN", "program": "The DFT code and BoltzTraP2 26.3.1", "known_error": "In our tests on 28 metals, its plasma frequencies missed the measured ones by 13% in the median and were mostly too high, most of all in the magnets Fe and FeSn, at 1.7 and 2.6 times the measured."}, "notes": ["BoltzTraP2 interpolated the bands from 16243 irreducible k-points. The sums over the Fermi surface are at 300 K, without spin–orbit coupling. The plasma frequency is Drude's, unscreened. All electrons are taken to have one mean free path λ, which isn't calculated. Correlations that make electrons heavier are left out."], "values": {"plasma_frequency_eV": 2.37, "rms_fermi_velocity_1e5_m_per_s": 2.25, "resistivity_times_mean_free_path_1e-16_ohm_m2": 24.2, "lowest_plasma_frequency_eV": 1.69, "highest_plasma_frequency_eV": 2.65, "resistivity_times_mean_free_path_along_best_axis_1e-16_ohm_m2": 18.8, "resistivity_times_mean_free_path_along_worst_axis_1e-16_ohm_m2": 56.0}, "structure": {"cell": {"a": 5.597, "c": 27.009}, "sites": [["Ba", "3a", 0, 0, 0], ["Ba", "6c", 0, 0, 0.1396], ["Pd", "6c", 0, 0, 0.3318], ["Pd", "18h", 0.1666, 0.8334, 0.4158], ["Pt", "3b", 0, 0, 0.5]], "relaxed_in": "r²SCAN", "starting_structure": "a guess, made by putting other elements into another crystal's structure, and relaxing or resizing it with learned potentials"}, "ground_state": {"method": "r²SCAN", "program": "dft", "energy_above_hull_meV_per_atom": 0, "magnetic_order": "none"}, "notes_on_the_results": {"notes": ["The plasma frequency is 2.65 eV in the ab plane and 1.69 along c, with a root mean square of 2.37. On their own k-mesh, these sums have 0.86 states per eV and atom at the Fermi level.", "The resistivity times λ is 18.8 × 10⁻¹⁶ Ω m² in the ab plane and 56.0 along c, with a harmonic mean of 24.2."]}, "run_times": {"this_property": ["r²SCAN single point with band energies (12 atoms, 196 k-points, bands at 42 k-points): 19 s on 4 vCPUs (AMD EPYC).", "r²SCAN single point with band energies, 39 runs (12 atoms, 196 k-points): from 15 s (bands at 98 k-points) to 43 s (bands at 812 k-points) on 16 vCPUs (AMD EPYC), summing to 21 min.", "BoltzTraP2, band interpolation and Boltzmann transport, 5 runs (12 atoms, 7 bands): from 3 s (42 irreducible k-points) to 20 s (1,794 irreducible k-points) on 4 vCPUs (AMD EPYC), summing to 36 s.", "BoltzTraP2, band interpolation and Boltzmann transport, 2 runs (12 atoms, 7 bands): 1.8 min (5,538 irreducible k-points) and 21 min (16,243 irreducible k-points) on 32 vCPUs.", "Together these used 18 vCPU-hours."]}}